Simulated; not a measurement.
{"series": "Light impurities in PtAl₂, at Pt vacancies", "what_changes": "the guest", "about": "These values are gathered from the members' own records, and the series may have further members that aren't given here. A pair of members is compared in the methods that have both. The methods disagree on it if two put it in opposite orders, each by more than any stated margin, and it's otherwise too close to tell if one is within that margin. Signs are counted likewise. A percentage is null where the mean size is within the margin. Agreement between methods doesn't show that they're right.", "quantities": [{"quantity": "the static solution energy from the guest's element, with the removed atom going to its own pure element, in eV", "methods_and_checks": ["Calculated in VASP, in an ideal crystal, at r²SCAN's structures, which began from learned potentials' searches. The other methods are single points. We found no sound measurement for this sort of guest and host, so these values are unchecked."], "members": [{"member": "H", "note": "The guest's element is taken as H₂ gas.", "r²SCAN": 3.91, "r²SCAN+rVV10": 3.87, "PBEsol": 3.55, "RPBE": 3.72}, {"member": "B", "note": "The guest's element is taken as α-rhombohedral B. In the lowest interstitial at least one of the host's atoms has left its own site, which may take a high barrier. The values assume that such an atom stays near, though it may go off altogether and leave the guest with a vacancy. By the quicker settings, the guest in the undisturbed crystal lies about 1.2 eV higher, and would have a higher solution energy, a stronger binding to vacancies and perhaps a lower barrier, by up to that much. Its own record lists a doubt.", "r²SCAN": 2.73, "r²SCAN+rVV10": 2.64, "PBEsol": 2.58, "RPBE": 2.62}, {"member": "C", "note": "The guest's element is taken as diamond, which is not its standard state. In the lowest interstitial at least one of the host's atoms has left its own site, which may take a high barrier. The values assume that such an atom stays near, though it may go off altogether and leave the guest with a vacancy. By the quicker settings, the guest in the undisturbed crystal lies about 0.7 eV higher, and would have a higher solution energy, a stronger binding to vacancies and perhaps a lower barrier, by up to that much. Its own record lists a doubt.", "r²SCAN": 3.87, "r²SCAN+rVV10": 3.78, "PBEsol": 3.72, "RPBE": 3.72}, {"member": "N", "note": "The guest's element is taken as N₂ gas. In the lowest interstitial at least one of the host's atoms has left its own site, which may take a high barrier. The values assume that such an atom stays near, though it may go off altogether and leave the guest with a vacancy. By the quicker settings, the guest in the undisturbed crystal lies about 1.0 eV higher, and would have a higher solution energy, a stronger binding to vacancies and perhaps a lower barrier, by up to that much. Its own record lists a doubt.", "r²SCAN": 2.35, "r²SCAN+rVV10": 2.22, "PBEsol": 2.19, "RPBE": 2.68}, {"member": "O", "note": "The guest's element is taken as O₂ gas. In the lowest interstitial at least one of the host's atoms has left its own site, which may take a high barrier. The values assume that such an atom stays near, though it may go off altogether and leave the guest with a vacancy. By the quicker settings, the guest in the undisturbed crystal lies about 0.7 eV higher, and would have a higher solution energy, a stronger binding to vacancies and perhaps a lower barrier, by up to that much. Its own record lists a doubt.", "r²SCAN": -0.26, "r²SCAN+rVV10": -0.35, "PBEsol": -0.29, "RPBE": 0.09}, {"member": "F", "note": "The guest's element is taken as F₂ gas. In the lowest interstitial at least one of the host's atoms has left its own site, which may take a high barrier. The values assume that such an atom stays near, though it may go off altogether and leave the guest with a vacancy. By the quicker settings, the guest in the undisturbed crystal lies about 0.6 eV higher, and would have a higher solution energy, a stronger binding to vacancies and perhaps a lower barrier, by up to that much. Its own record lists a doubt.", "r²SCAN": -0.33, "r²SCAN+rVV10": -0.37, "PBEsol": -0.22, "RPBE": -0.03}, {"member": "P", "note": "The guest's element is taken as P₂ gas, which is not its standard state. In the lowest interstitial at least one of the host's atoms has left its own site, which may take a high barrier. The values assume that such an atom stays near, though it may go off altogether and leave the guest with a vacancy. By the quicker settings, the guest in the undisturbed crystal lies about 2.0 eV higher, and would have a higher solution energy, a stronger binding to vacancies and perhaps a lower barrier, by up to that much. Its own record lists a doubt.", "r²SCAN": 0.26, "r²SCAN+rVV10": 0.03, "PBEsol": -0.07, "RPBE": 0.57}, {"member": "S", "note": "The guest's element is taken as S₂ gas, which is not its standard state. In the lowest interstitial at least one of the host's atoms has left its own site, which may take a high barrier. The values assume that such an atom stays near, though it may go off altogether and leave the guest with a vacancy. By the quicker settings, the guest in the undisturbed crystal lies about 2.3 eV higher, and would have a higher solution energy, a stronger binding to vacancies and perhaps a lower barrier, by up to that much. Its own record lists a doubt.", "r²SCAN": 0.65, "r²SCAN+rVV10": 0.43, "PBEsol": 0.25, "RPBE": 0.9}, {"member": "Cl", "note": "The guest's element is taken as Cl₂ gas. In the lowest interstitial at least one of the host's atoms has left its own site, which may take a high barrier. The values assume that such an atom stays near, though it may go off altogether and leave the guest with a vacancy. By the quicker settings, the guest in the undisturbed crystal lies about 2.8 eV higher, and would have a higher solution energy, a stronger binding to vacancies and perhaps a lower barrier, by up to that much. Its own record lists a doubt.", "r²SCAN": 2.08, "r²SCAN+rVV10": 1.95, "PBEsol": 1.91, "RPBE": 2.28}, {"member": "Ar", "note": "The guest's element is taken as Ar gas. In the lowest interstitial at least one of the host's atoms has left its own site, which may take a high barrier. The values assume that such an atom stays near, though it may go off altogether and leave the guest with a vacancy. By the quicker settings, the guest in the undisturbed crystal lies about 2.3 eV higher, and would have a higher solution energy, a stronger binding to vacancies and perhaps a lower barrier, by up to that much. Its own record lists a doubt.", "r²SCAN": 6.44, "r²SCAN+rVV10": 6.42, "PBEsol": 6.28, "RPBE": 6.42}, {"member": "Br", "note": "The guest's element is taken as Br₂ gas, which is not its standard state. In the lowest interstitial at least one of the host's atoms has left its own site, which may take a high barrier. The values assume that such an atom stays near, though it may go off altogether and leave the guest with a vacancy. By the quicker settings, the guest in the undisturbed crystal lies about 3.3 eV higher, and would have a higher solution energy, a stronger binding to vacancies and perhaps a lower barrier, by up to that much. Its own record lists a doubt.", "r²SCAN": 2.54, "r²SCAN+rVV10": 2.39, "PBEsol": 2.25, "RPBE": 2.71}, {"member": "I", "note": "The guest's element is taken as I₂ gas, which is not its standard state. In the lowest interstitial at least one of the host's atoms has left its own site, which may take a high barrier. The values assume that such an atom stays near, though it may go off altogether and leave the guest with a vacancy. By the quicker settings, the guest in the undisturbed crystal lies about 3.6 eV higher, and would have a higher solution energy, a stronger binding to vacancies and perhaps a lower barrier, by up to that much. Its own record lists a doubt.", "r²SCAN": 3.42, "r²SCAN+rVV10": 3.21, "PBEsol": 2.98, "RPBE": 3.5}], "agreement": {"margin": 0.03, "all methods": {"on_each_member's_sign": {"agree": 9, "disagree": 2, "too_close_to_tell": 1}, "on_each_pair's_order": {"agree": 61, "disagree": 4, "too_close_to_tell": 1}}, "r²SCAN+rVV10 against r²SCAN": {"on_each_member's_sign": {"agree": 11, "disagree": 0, "too_close_to_tell": 1}, "on_each_pair's_order": {"agree": 65, "disagree": 0, "too_close_to_tell": 1}, "mean_difference": -0.12, "mean_absolute_difference_as_percent_of_the_mean_size": 5.0, "mean_absolute_difference_in_changes_between_members_as_percent_of_their_mean_size": 3.6}, "PBEsol against r²SCAN": {"on_each_member's_sign": {"agree": 11, "disagree": 1}, "on_each_pair's_order": {"agree": 64, "disagree": 2}, "mean_difference": -0.211, "mean_absolute_difference_as_percent_of_the_mean_size": 9.5, "mean_absolute_difference_in_changes_between_members_as_percent_of_their_mean_size": 7.9}, "RPBE against r²SCAN": {"on_each_member's_sign": {"agree": 10, "disagree": 1, "too_close_to_tell": 1}, "on_each_pair's_order": {"agree": 62, "disagree": 2, "too_close_to_tell": 2}, "mean_difference": 0.127, "mean_absolute_difference_as_percent_of_the_mean_size": 8.5, "mean_absolute_difference_in_changes_between_members_as_percent_of_their_mean_size": 10.0}}}, {"quantity": "the static binding energy of an interstitial guest to the vacancy, positive where they attract, in eV", "methods_and_checks": ["Calculated in VASP, in an ideal crystal, at r²SCAN's structures, which began from learned potentials' searches. The other methods are single points. We found no sound measurement for this sort of guest and host, so these values are unchecked."], "members": [{"member": "H", "r²SCAN": 0.64, "r²SCAN+rVV10": 0.63, "PBEsol": 0.46, "RPBE": 0.56}, {"member": "B", "note": "In the lowest interstitial at least one of the host's atoms has left its own site, which may take a high barrier. The values assume that such an atom stays near, though it may go off altogether and leave the guest with a vacancy. By the quicker settings, the guest in the undisturbed crystal lies about 1.2 eV higher, and would have a higher solution energy, a stronger binding to vacancies and perhaps a lower barrier, by up to that much. Its own record lists a doubt.", "r²SCAN": 2.61, "r²SCAN+rVV10": 2.57, "PBEsol": 2.24, "RPBE": 2.4}, {"member": "C", "note": "In the lowest interstitial at least one of the host's atoms has left its own site, which may take a high barrier. The values assume that such an atom stays near, though it may go off altogether and leave the guest with a vacancy. By the quicker settings, the guest in the undisturbed crystal lies about 0.7 eV higher, and would have a higher solution energy, a stronger binding to vacancies and perhaps a lower barrier, by up to that much. Its own record lists a doubt.", "r²SCAN": 2.25, "r²SCAN+rVV10": 2.24, "PBEsol": 1.99, "RPBE": 2.07}, {"member": "N", "note": "In the lowest interstitial at least one of the host's atoms has left its own site, which may take a high barrier. The values assume that such an atom stays near, though it may go off altogether and leave the guest with a vacancy. By the quicker settings, the guest in the undisturbed crystal lies about 1.0 eV higher, and would have a higher solution energy, a stronger binding to vacancies and perhaps a lower barrier, by up to that much. Its own record lists a doubt.", "r²SCAN": 1.84, "r²SCAN+rVV10": 1.79, "PBEsol": 1.58, "RPBE": 1.73}, {"member": "O", "note": "In the lowest interstitial at least one of the host's atoms has left its own site, which may take a high barrier. The values assume that such an atom stays near, though it may go off altogether and leave the guest with a vacancy. By the quicker settings, the guest in the undisturbed crystal lies about 0.7 eV higher, and would have a higher solution energy, a stronger binding to vacancies and perhaps a lower barrier, by up to that much. Its own record lists a doubt.", "r²SCAN": 1.8, "r²SCAN+rVV10": 1.75, "PBEsol": 1.55, "RPBE": 1.69}, {"member": "F", "note": "In the lowest interstitial at least one of the host's atoms has left its own site, which may take a high barrier. The values assume that such an atom stays near, though it may go off altogether and leave the guest with a vacancy. By the quicker settings, the guest in the undisturbed crystal lies about 0.6 eV higher, and would have a higher solution energy, a stronger binding to vacancies and perhaps a lower barrier, by up to that much. Its own record lists a doubt.", "r²SCAN": 1.8, "r²SCAN+rVV10": 1.77, "PBEsol": 1.57, "RPBE": 1.7}, {"member": "P", "note": "In the lowest interstitial at least one of the host's atoms has left its own site, which may take a high barrier. The values assume that such an atom stays near, though it may go off altogether and leave the guest with a vacancy. By the quicker settings, the guest in the undisturbed crystal lies about 2.0 eV higher, and would have a higher solution energy, a stronger binding to vacancies and perhaps a lower barrier, by up to that much. Its own record lists a doubt.", "r²SCAN": 2.71, "r²SCAN+rVV10": 2.66, "PBEsol": 2.31, "RPBE": 2.47}, {"member": "S", "note": "In the lowest interstitial at least one of the host's atoms has left its own site, which may take a high barrier. The values assume that such an atom stays near, though it may go off altogether and leave the guest with a vacancy. By the quicker settings, the guest in the undisturbed crystal lies about 2.3 eV higher, and would have a higher solution energy, a stronger binding to vacancies and perhaps a lower barrier, by up to that much. Its own record lists a doubt.", "r²SCAN": 2.45, "r²SCAN+rVV10": 2.41, "PBEsol": 2.15, "RPBE": 2.26}, {"member": "Cl", "note": "In the lowest interstitial at least one of the host's atoms has left its own site, which may take a high barrier. The values assume that such an atom stays near, though it may go off altogether and leave the guest with a vacancy. By the quicker settings, the guest in the undisturbed crystal lies about 2.8 eV higher, and would have a higher solution energy, a stronger binding to vacancies and perhaps a lower barrier, by up to that much. Its own record lists a doubt.", "r²SCAN": 2.2, "r²SCAN+rVV10": 2.14, "PBEsol": 1.91, "RPBE": 2.07}, {"member": "Ar", "note": "In the lowest interstitial at least one of the host's atoms has left its own site, which may take a high barrier. The values assume that such an atom stays near, though it may go off altogether and leave the guest with a vacancy. By the quicker settings, the guest in the undisturbed crystal lies about 2.3 eV higher, and would have a higher solution energy, a stronger binding to vacancies and perhaps a lower barrier, by up to that much. Its own record lists a doubt.", "r²SCAN": 2.14, "r²SCAN+rVV10": 2.06, "PBEsol": 1.76, "RPBE": 1.98}, {"member": "Br", "note": "In the lowest interstitial at least one of the host's atoms has left its own site, which may take a high barrier. The values assume that such an atom stays near, though it may go off altogether and leave the guest with a vacancy. By the quicker settings, the guest in the undisturbed crystal lies about 3.3 eV higher, and would have a higher solution energy, a stronger binding to vacancies and perhaps a lower barrier, by up to that much. Its own record lists a doubt.", "r²SCAN": 2.44, "r²SCAN+rVV10": 2.38, "PBEsol": 2.11, "RPBE": 2.27}, {"member": "I", "note": "In the lowest interstitial at least one of the host's atoms has left its own site, which may take a high barrier. The values assume that such an atom stays near, though it may go off altogether and leave the guest with a vacancy. By the quicker settings, the guest in the undisturbed crystal lies about 3.6 eV higher, and would have a higher solution energy, a stronger binding to vacancies and perhaps a lower barrier, by up to that much. Its own record lists a doubt.", "r²SCAN": 2.74, "r²SCAN+rVV10": 2.68, "PBEsol": 2.32, "RPBE": 2.5}], "agreement": {"margin": 0.03, "all methods": {"on_each_member's_sign": {"agree": 12, "disagree": 0}, "on_each_pair's_order": {"agree": 60, "disagree": 0, "too_close_to_tell": 6}}, "r²SCAN+rVV10 against r²SCAN": {"on_each_member's_sign": {"agree": 12, "disagree": 0}, "on_each_pair's_order": {"agree": 62, "disagree": 0, "too_close_to_tell": 4}, "mean_difference": -0.045, "mean_absolute_difference_as_percent_of_the_mean_size": 2.1, "mean_absolute_difference_in_changes_between_members_as_percent_of_their_mean_size": 3.8}, "PBEsol against r²SCAN": {"on_each_member's_sign": {"agree": 12, "disagree": 0}, "on_each_pair's_order": {"agree": 61, "disagree": 0, "too_close_to_tell": 5}, "mean_difference": -0.306, "mean_absolute_difference_as_percent_of_the_mean_size": 14.3, "mean_absolute_difference_in_changes_between_members_as_percent_of_their_mean_size": 14.3}, "RPBE against r²SCAN": {"on_each_member's_sign": {"agree": 12, "disagree": 0}, "on_each_pair's_order": {"agree": 61, "disagree": 0, "too_close_to_tell": 5}, "mean_difference": -0.16, "mean_absolute_difference_as_percent_of_the_mean_size": 7.5, "mean_absolute_difference_in_changes_between_members_as_percent_of_their_mean_size": 10.4}}}]}